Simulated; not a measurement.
{"title": "Diffusion of Cd through TiC, as an interstitial", "series": ["Cd in conducting carbides, between the sites", "Guests in TiC, between the sites"], "method": "Plane-wave PAW DFT in our DFT code, in a neutral periodic cell of the ideal crystal, of fixed size, at 0 K, with no zero-point energy or spin–orbit coupling. The learned potentials PET-MAD-S 1.6 and PET-OMat-S 1.0 proposed starting structures, and give none of the values. r²SCAN relaxed them with quicker settings: a 2×2×2 k-mesh, a smearing of 0.2 eV, coarser grids, larger cores for a host's late metals, and plane waves that fade out around 390 eV. r²SCAN's energies are single points at those structures, on a 6×6×6 mesh (interpolated from a coarser one) with that cutoff at 390 eV and a search for lower electronic and magnetic states, and are extrapolated from a smearing of 0.1 eV to none. PBEsol, RPBE and optB86b-vdW gave single points on the coarse mesh, with spin only where r²SCAN has moments and with those structures stretched to each one's own lattice, and take r²SCAN's correction for the mesh.", "search": "As the barrier was high, each potential led a search of its own. In the one that is kept, the potential found 22 forms and tried 109 paths between them. Over both, r²SCAN made 66 relaxations, screened the saddles that could matter by single points, and made 33 climbing-image elastic bands, from bent starts. No saddle's vibrations were calculated. The search lets the guest push out a host atom that stays near, but adds no other defect to the ideal crystal. This is diffusion through the perfect lattice, while in a real film grain boundaries are often much faster.", "definitions": "The migration barrier is the highest saddle of the lowest path found on which the guest can travel without end, over the defect's lowest form. The highest saddle over the guest's own element is the solution energy plus the barrier. The guest comes from hexagonal close-packed Cd. The host's formation energy takes its carbon from diamond. A relaxation volume is by how much the defect would swell a free crystal, and directions are on the conventional cell's three axes.", "known_errors": "Interstitials' barriers in compounds haven't been checked against measurements. In tests, a final mesh 1.6 times as dense moved 9 barriers by 0.01 eV on average (0.4% of their size, and 0.03 eV at most), and 21 vacancies' formation energies by 0.03 eV on average (1.4% of their size, and 0.13 eV at most). Cells of twice the size moved 14 barriers by 0.09 eV on average (3.0% of their size, and 0.39 eV at most), and 12 vacancies' formation energies by 0.07 eV on average (2.3% of their size, and 0.29 eV at most). VASP in our DFT code's place moved 7 barriers by 0.01 eV on average (0.3% of their size, and 0.02 eV at most), and 4 vacancies' formation energies by 0.01 eV on average (0.3% of their size, and 0.02 eV at most). The search can miss a lower path or form. Of 53 routes that a test searched again, twice as hard and with other potentials, 4 ended with a saddle or a resting form over 0.1 eV lower, and 2 with one that much higher, by up to 23% of the barrier. ", "host": {"name": "TiC", "structure": "rock salt", "space_group": "Fm-3m (225)", "r²SCAN lattice constants, Å": [4.328, 4.328, 4.328], "r²SCAN bulk modulus, GPa": 263, "supercell": "128 sites, at least 12.24 Å from their images", "formation energy, eV per atom": {"r²SCAN": -1.04, "PBEsol": -0.93, "RPBE": -0.88, "optB86b-vdW": -0.97}, "r²SCAN mean Bader charges, e": {"Ti": 1.79, "C": -1.79}, "r²SCAN chemical potentials, in eV from the pure elements'": {"Ti-rich (where C vacancies cost nothing)": {"Ti": -1.29, "C": -0.8}, "C-rich": {"Ti": -2.09, "C": 0.0}}}, "values": {"migration barrier, eV": {"r²SCAN": 4.25, "PBEsol": 4.78, "RPBE": 4.37, "optB86b-vdW": 4.45}, "solution energy, eV": {"r²SCAN": 8.57, "PBEsol": 8.03, "RPBE": 8.11, "optB86b-vdW": 8.27}, "highest saddle over the guest's own element, eV": {"r²SCAN": 12.82, "PBEsol": 12.81, "RPBE": 12.48, "optB86b-vdW": 12.72}, "directions": "That barrier is for travel in all three dimensions.", "with the guest never resting on a host atom's site": {"lowest such form over the lowest of all, eV": {"r²SCAN": 3.3, "PBEsol": 4.03, "RPBE": 3.59, "optB86b-vdW": 3.68}, "migration barrier from that form, eV": {"r²SCAN": 1.14, "PBEsol": 0.99, "RPBE": 0.98, "optB86b-vdW": 0.97}}, "agreement": "r²SCAN, PBEsol, RPBE and optB86b-vdW put the migration barrier from 4.25 to 4.78 eV, a spread of 12% of r²SCAN's value."}, "rates": {"about": "Each is log₁₀ of a rate in s⁻¹, as ν exp(−E/kT) with that functional's energy. ν is 7.3 THz, the frequency in a sine-shaped well of the limiting hop's r²SCAN height, length and mass. That leaves out the entropy and the number of equivalent hops, which can add two or more decades, and an error of 0.1 eV is 0.75 decades at 400 °C.", "one interstitial's passages over the highest saddle": {"100 °C": {"r²SCAN": -44.6, "PBEsol": -51.7, "RPBE": -46.2, "optB86b-vdW": -47.2}, "400 °C": {"r²SCAN": -19.0, "PBEsol": -22.9, "RPBE": -19.9, "optB86b-vdW": -20.4}, "800 °C": {"r²SCAN": -7.1, "PBEsol": -9.6, "RPBE": -7.7, "optB86b-vdW": -8.0}}}, "the lowest form, in r²SCAN": {"form": "The guest is on a site of C, 0.13 Å from its centre. An atom of C (2.3 Å from the guest) lies off the sites, 1.57 Å from an atom of C.", "guest's nearest atoms' distances, Å": {"C": [2.33, 2.96, 2.96, 2.96], "Ti": [2.41, 2.41, 2.41, 2.52, 2.53, 2.53]}, "guest's Bader charge, e": -0.07, "guest's Bader volume, Å³": 15.3, "guest's moment, μB": 0.0, "relaxation volume, Å³": 22.6, "atoms around the guest (x y z from it, Å)": "C 1.34 -1.35 -1.35; Ti 0.07 -0.08 2.41; Ti 0.07 2.41 -0.08; Ti -2.41 -0.07 -0.07; Ti 2.52 0.00 0.00; Ti 0.00 -2.53 0.01; Ti 0.00 0.01 -2.53; C 0.07 2.09 2.09; C -2.09 -0.07 2.09; C -2.09 2.09 -0.07; C 0.25 -2.15 -2.15; C 2.16 -2.16 -0.25; C 2.16 -0.25 -2.16; C -2.10 -2.23 -0.07; C -2.10 -0.07 -2.23; C 2.24 -0.07 2.10; C 2.24 2.10 -0.07; C 0.07 -2.24 2.10; C 0.07 2.10 -2.24"}, "the highest saddle, in r²SCAN": {"on a hop in which": "an atom of C moves 1.93 Å and the guest moves 1.74 Å", "guest's nearest atoms' distances, Å": {"C": [1.98, 2.3, 2.3, 2.31], "Ti": [2.26, 2.27, 2.27]}, "guest's Bader charge, e": 0.4, "guest's Bader volume, Å³": 12.6, "guest's moment, μB": 0.0, "relaxation volume, Å³": 27.8, "atoms around the guest (x y z from it, Å)": "C -1.16 1.13 1.13; Ti 1.98 0.77 0.77; Ti -0.80 0.76 -1.98; Ti -0.80 -1.98 0.76; C 1.56 0.64 -1.57; C 1.56 -1.57 0.64; C -0.66 -1.57 -1.57; Ti 1.55 -1.56 -1.56; Ti -0.60 2.90 0.59; Ti -0.60 0.59 2.91; Ti -2.93 0.58 0.58; C 1.58 2.80 0.62; C 1.58 0.62 2.80; C -0.64 2.80 -1.60; C -0.64 -1.60 2.80; C -2.82 0.62 -1.60; C -2.82 -1.60 0.62"}, "path": {"about": "Energies here are r²SCAN's with the quicker settings, over form A, which is the lowest with the final ones. These hops can be repeated without end, and each round advances the guest by 1.53 Å along [1 0 1] on average.", "forms": {"A": {"energy, eV": 0.0, "form": "The guest is on a site of C, 0.13 Å from its centre. An atom of C (2.3 Å from the guest) lies off the sites, 1.57 Å from an atom of C."}, "B": {"energy, eV": -0.05, "form": "The guest is on a site of C, 0.13 Å from its centre. An atom of C (2.2 Å from the guest) lies off the sites, 1.47 Å from an atom of C."}, "C": {"energy, eV": 3.18, "form": "The guest lies off the sites, 1.85 Å from the nearest."}, "D": {"energy, eV": 0.93, "form": "The guest is on a site of C, 0.09 Å from its centre. Empty or shared site: C (3.0 Å from the guest). An atom of C (2.3 Å from the guest) lies off the sites, 1.26 Å from an atom of C. An atom of C (3.4 Å from the guest) lies off the sites, 1.26 Å from an atom of C."}}, "hops": [{"from": "B", "to": "C", "in which": "an atom of C moves 1.93 Å and the guest moves 1.74 Å", "top, eV": 4.16}, {"from": "C", "to": "B", "in which": "an atom of C moves 1.93 Å and the guest moves 1.74 Å", "top, eV": 4.16}, {"from": "B", "to": "D", "in which": "an atom of C moves 1.19 Å", "top, eV": 1.25}, {"from": "D", "to": "B", "in which": "an atom of C moves 1.19 Å", "top, eV": 1.25}]}, "run_times": ["r²SCAN relaxation of the perfect supercell, in our DFT code (128 atoms): 61 s on 16 vCPUs (AMD EPYC).", "r²SCAN single points at the full cutoff, on the fine mesh with a search for lower electronic states, and on the coarse mesh, in our DFT code (128 atoms): 355 s on 32 vCPUs (AMD EPYC).", "single points in PBEsol, RPBE, optB86b-vdW, in our DFT code (128 atoms): 114 s on 8 vCPUs (AMD EPYC).", "relaxations of a reference crystal or molecule in each functional, in our DFT code, 8 runs (2 to 8 atoms): 4 to 20 s each on 8 vCPUs (AMD EPYC, AMD EPYC 9755, Intel Xeon 6975P-C).", "a search for forms and paths with the learned potential PET-OMat-S 1.0, which only proposes structures (129 atoms): 1,790 s on 8 vCPUs (Intel Xeon).", "a stretch of the search for the lowest path, which is many r²SCAN relaxations and elastic bands, in our DFT code, 2 runs (129 atoms): 311 to 478 s each on one H100.", "a search for forms and paths with the learned potential PET-MAD-S 1.6, which only proposes structures (129 atoms): 7,438 s on 8 vCPUs (AMD EPYC).", "r²SCAN single points at the full cutoff, on the fine mesh with a search for lower electronic states, and on the coarse mesh, in our DFT code, 5 runs (129 atoms): 27 to 46 s each on one H100.", "single points in PBEsol, RPBE, optB86b-vdW, in our DFT code (129 atoms): 33 s on one H100."]}